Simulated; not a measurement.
{"material": "amorphous Ge₃₆Sb₁₆As₈Te₄₀", "family": "chalcogenide glasses", "design": {"Ge": 36, "As": 8, "Sb": 16, "Si": 0, "Ga": 0, "chalcogens": {"Te": 100}}, "nominal_atomic_percent": {"Ge": 36, "Sb": 16, "As": 8, "Te": 40.0}, "method": "One small cell of this glass, which a learned potential quenched from the melt. r²SCAN-D3 in the DFT code relaxed the atoms without spin, in a cell whose volume the potential had set, and HSE06 was run on the result. A gap lies between a cell's highest filled and lowest empty levels at Γ. The gap without tail states leaves about four orbitals per hundred atoms out of each band. The formation energy is from the elements' crystals, with no correction. The quench is many orders of magnitude faster than any real melt's, and the glass has no hydrogen or pores, so a deposited film may be denser or lighter. This composition may crystallise or unmix when it is really melted. In tests r²SCAN-D3 lowered the potential's resting cells by 20 to 75 meV/atom, so the potential's structures are approximate.", "check_against_measurements": "None of these values has been checked against measurements.", "atoms_in_the_cell": {"As": 7, "Ge": 29, "Sb": 13, "Te": 32}, "shows_crystalline_order": false, "formation_energy_ev_per_atom": 0.046, "r2scan_gap_ev": 0.688, "r2scan_gap_without_tail_states_ev": 1.093, "hse06_gap_ev": 0.93, "hse06_gap_without_tail_states_ev": 1.363, "relaxation": {"converged": true, "steps": 15, "energy_change_ev": -2.095, "largest_force_left_ev_per_angstrom": 0.036}, "structure_from_the_learned_potential": {"cubic_cell_side_angstrom": 13.562, "positions_angstrom": {"As": [[2.938, 5.912, 8.048], [2.379, 6.659, 10.368], [6.435, 7.227, 8.564], [11.226, 4.72, 7.658], [2.879, 2.583, 10.563], [0.851, 6.813, 7.03], [7.375, 12.864, 0.89]], "Ge": [[5.011, 4.213, 0.621], [0.329, 11.836, 0.182], [3.612, 8.389, 2.204], [3.993, 10.824, 12.634], [1.92, 4.595, 11.603], [4.218, 8.018, 7.82], [1.325, 2.732, 8.303], [8.29, 12.836, 10.664], [13.433, 13.472, 5.19], [6.461, 4.734, 2.818], [9.988, 5.137, 4.59], [1.641, 9.844, 5.583], [8.75, 12.433, 2.911], [0.168, 7.192, 9.414], [2.264, 1.066, 12.552], [7.511, 8.968, 7.177], [4.131, 11.967, 10.339], [9.248, 12.702, 12.925], [4.706, 10.794, 2.579], [2.42, 6.171, 2.422], [5.293, 2.568, 11.128], [9.009, 1.405, 3.127], [7.307, 8.24, 4.541], [2.535, 4.658, 0.461], [6.907, 1.15, 9.805], [13.551, 4.468, 6.93], [9.806, 7.122, 1.329], [11.94, 5.561, 9.866], [3.033, 13.106, 7.448]], "Sb": [[6.806, 8.443, 10.915], [9.734, 8.976, 10.468], [2.548, 2.415, 4.066], [0.004, 6.694, 3.479], [0.131, 9.126, 13.144], [2.929, 8.354, 13.041], [11.073, 10.98, 2.868], [8.727, 3.567, 12.364], [7.267, 2.476, 6.253], [9.944, 1.469, 5.786], [10.986, 2.169, 8.518], [9.083, 12.415, 6.732], [6.388, 13.495, 7.445]], "Te": [[8.447, 3.244, 9.326], [6.365, 1.762, 3.638], [10.47, 10.427, 13.426], [10.025, 8.352, 7.714], [9.993, 6.283, 11.475], [0.341, 0.237, 7.996], [12.459, 6.292, 0.945], [12.551, 13.264, 2.065], [3.557, 2.245, 6.86], [5.203, 1.646, 0.041], [13.024, 9.54, 10.293], [0.814, 9.422, 2.934], [1.153, 2.499, 1.012], [2.875, 10.012, 8.953], [10.465, 12.477, 9.264], [5.894, 5.108, 11.827], [13.416, 3.424, 4.518], [0.244, 13.171, 11.516], [4.176, 8.701, 5.292], [10.595, 1.382, 12.854], [13.048, 3.641, 11.205], [6.4, 10.504, 0.351], [10.069, 7.891, 4.0], [2.86, 12.363, 0.923], [7.445, 5.535, 5.461], [3.731, 4.983, 4.334], [6.624, 10.983, 9.611], [12.026, 11.196, 5.699], [2.479, 12.383, 4.843], [9.165, 4.438, 1.966], [6.301, 7.383, 1.98], [6.91, 11.319, 4.393]]}}, "structure_relaxed_by_dft": {"cubic_cell_side_angstrom": 13.562, "positions_angstrom": {"As": [[2.897, 6.194, 7.832], [2.469, 6.706, 10.231], [6.237, 7.219, 8.508], [11.188, 4.689, 7.809], [2.534, 2.507, 10.544], [0.67, 6.998, 7.1], [7.122, 12.809, 1.126]], "Ge": [[5.301, 4.563, 0.338], [0.427, 11.938, 0.378], [3.695, 8.316, 1.829], [3.952, 11.043, 12.764], [1.915, 4.677, 11.516], [4.164, 8.333, 7.774], [1.478, 2.809, 8.251], [7.935, 12.913, 10.688], [13.293, 0.014, 5.394], [6.619, 4.598, 2.69], [10.051, 5.142, 4.473], [1.74, 9.991, 5.556], [8.777, 12.472, 2.962], [0.15, 7.243, 9.56], [2.445, 0.93, 12.719], [7.763, 7.988, 6.755], [3.989, 12.183, 10.426], [8.831, 12.654, 12.998], [4.626, 10.588, 2.958], [2.427, 6.261, 2.314], [5.009, 2.502, 10.608], [9.293, 1.442, 3.041], [7.472, 8.225, 4.236], [2.768, 4.75, 0.342], [6.747, 1.157, 9.345], [13.538, 4.598, 7.123], [10.061, 7.21, 1.199], [11.939, 5.563, 10.029], [3.382, 13.296, 7.419]], "Sb": [[6.696, 8.393, 10.824], [9.675, 8.933, 10.479], [2.571, 2.524, 4.071], [0.037, 6.735, 3.462], [0.076, 9.268, 13.435], [2.844, 8.609, 12.866], [10.999, 10.932, 2.797], [7.919, 3.051, 12.76], [7.47, 2.222, 6.207], [10.295, 1.212, 5.961], [10.99, 2.081, 8.621], [9.476, 12.134, 6.872], [6.434, 13.275, 7.094]], "Te": [[8.444, 3.155, 9.548], [6.61, 1.794, 3.521], [10.229, 10.458, 13.504], [10.16, 8.27, 7.712], [9.917, 6.3, 11.533], [0.36, 0.413, 8.122], [12.586, 6.158, 0.927], [12.683, 13.221, 2.302], [3.71, 2.461, 6.878], [5.565, 1.285, 12.883], [12.918, 9.521, 10.535], [0.67, 9.52, 3.048], [1.413, 2.618, 1.061], [2.71, 10.183, 9.023], [10.271, 12.42, 9.598], [5.676, 5.025, 11.264], [13.468, 3.507, 4.715], [0.244, 13.339, 11.746], [4.145, 8.636, 5.146], [10.066, 1.339, 0.05], [13.006, 3.691, 11.464], [6.272, 10.417, 0.47], [10.273, 7.903, 3.98], [2.952, 12.45, 1.21], [7.513, 5.46, 5.392], [3.856, 5.029, 4.146], [6.34, 11.016, 9.703], [12.11, 11.192, 5.976], [2.568, 12.573, 4.907], [9.349, 4.574, 1.836], [6.016, 7.107, 1.07], [7.134, 11.181, 4.527]]}}, "run_times": ["a learned potential's quench at 0.5 K/ps in LAMMPS, 4 melts to a run, 4 runs (400 atoms): 4,789 to 5,182 s each on 4 vCPUs (Intel Xeon).", "a learned potential's quench of 6 small cells in LAMMPS (81 atoms): 372 s on 4 vCPUs (AMD EPYC).", "r²SCAN-D3 relaxation, 6 runs (77 to 82 atoms): 69 to 229 s each on 16 vCPUs (AMD EPYC, Intel Xeon).", "r²SCAN-D3 single point, 6 runs (77 to 82 atoms): 14 to 19 s each on 16 vCPUs (AMD EPYC, Intel Xeon).", "HSE06 single point, 6 runs (77 to 82 atoms): 27 to 52 s each on 16 vCPUs (AMD EPYC)."]}